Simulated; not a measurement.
{"reaction": "Si(CH3)3(N(CH3)2) + HOSiH2OSiH2OH → Si(CH3)3(OSiH2OSiH2OH) + HN(CH3)2", "site": "HOSiH2OSiH2OH stands for a pair of neighbouring silanols. The surface is silica.", "what": "Exchange. It was sought as a relay, in which the first OH binds to the molecule's centre and gives its H to the second OH, which gives its own to the ligand.", "about": "In area-selective deposition, unwanted growth often starts at a few sites or flaws of the surface that should stay bare. This is one first reaction at such a site, of a precursor, a fragment of one, an inhibitor, a co-reactant or a by-product. The second reactant is a small molecule that stands for one site of a surface, and its other groups only cap the bonds that would go on into the solid. It's free in the gas, so it lacks the solid's stiffness, crowding and neighbouring sites, and a cap that bends round and binds can set a value or a trend. Each molecule is taken as a monomer, though some dimerise, as many of Al's do. The entropies and rates are those of two free molecules, so they don't give a chance of sticking to a surface. The reaction was listed by rule, so the same pair may react faster in another way, and its molecules may never have been made. A complex may be held by a cap, and needn't be the lowest. Formulas show which atoms were joined at the start, and no multiple bonds.", "method": {"program": "PySCF 2.15.1, in Gaussian basis sets with density fitting. Elements beyond Kr have scalar-relativistic core potentials, and lighter ones no relativity.", "search": "The learned potential OrbMol-v2 searched each molecule's shapes, conformers and spins. It sought the path from random guesses with the bonds half made, and by drawing the free molecules together, and followed each saddle down on both sides. Isomers of one complex are taken to interconvert freely.", "structures": "The lowest few forms of each molecule and the lowest path's saddles were relaxed in ωB97X-D3(BJ), in def2-TZVP with def2-SVP on C and H. So were that path's intermediates, and the reactants' complex and the deepest one where the potential binds them by over 34 kJ/mol, in one whole spin. That functional also gave the harmonic vibrations (by finite differences), the dipoles, the Mayer bond orders and the Hirshfeld charges, whose free atoms are spherical, spin-restricted Hartree–Fock ones.", "energies": "Single points on those structures in def2-TZVPD, with no counterpoise correction. ωB97M-V is the main method, and each molecule has the spin that is lowest in it. Open shells are unrestricted, and so is a singlet saddle, pair's complex or molecule with a partly filled d shell, where ωB97X-D3(BJ) finds that lower. Those states were tested for stability only in that functional, from which the others start. The d⁰ molecules of Cr, Ru and Os were tested too, unless a doubt says otherwise, but are taken as open shells only where all four functionals prefer that by 8 kJ/mol or more, since exact exchange favours it. Other singlet molecules are restricted and untested. r²SCAN has no exact exchange, and usually puts barriers too low. Spin–orbit coupling is left out, but for the levels of free O, OH and halogen atoms, which are from separate first-order PBE0 runs in our DFT code.", "CCSD(T)": "On restricted Hartree–Fock orbitals with a frozen core, in def2-TZVPP, plus MP2's change on going to def2-QZVPP. It isn't extrapolated to a complete basis. Transition metals' outer s and p shells, and the d shells of Ga to Br and In to I, are correlated in these valence bases with no counterpoise correction, which overbinds their saddles and complexes (by up to 26 kJ/mol, or 39%, in a few tests in MP2).", "thermal_terms": "Ideal gases at 1 bar, of rigid rotors with unscaled harmonic vibrations, each in one conformer. The entropy of modes under about 100 cm⁻¹ is damped by Grimme's formula. All the methods share these terms."}, "known_errors": ["Against measurements on small molecules, ωB97M-V missed three of our five marks. Its reaction enthalpies are off by 7 kJ/mol on average (8%) in 27 cases with no transition metal, which passed, and by 20 (24%) in 14 with one, which missed. Its 16 rates of abstraction are off threefold on average, which passed. Its 12 other rates are off twentyfold, and their changes between like cases by 106%, which missed. The worst are its only two of transition metals: Ti(NMe2)4 with NH3 is ten million times too slow, for no known reason, and Fe(CO)4 with H2, which changes spin, 20,000 times too fast. Its 20 activation energies are off by 7 kJ/mol (42%), which missed. In that order CCSD(T), which lacks that Ti case, is off by 6%, 16%, elevenfold, eightfold and 21%. Four more cases have no calculated rate. Nearly all the rates are of silanes and germanes, and none is of Mo, W, Ru, Rh or Ir, nor of an exchange between centres, a silylation, an addition to an oxo or a transfer of O.", "In 47 random cases with a rate, most of them small, a separate search from other random starts gave one over ten times higher in 1 (2%), by 300,000 times, and over ten times lower in 2.", "DFT refines only the potential's lowest saddle for a stage, unless that fails. ", "No site's model was checked against a measurement on a surface. So a small difference between two sites may be chance."], "molecules": {"Si(CH3)3(N(CH3)2)": {"spin": "singlet", "reacting_bonds": ["Si–N 1.74 Å, order 1.07"], "charges_e": ["Si +0.41"], "dipole_D": 0.31, "symmetry_number": 1}, "HOSiH2OSiH2OH": {"spin": "singlet", "reacting_bonds": ["H–O 0.97 Å, order 0.93", "H–O 0.96 Å, order 0.94"], "dipole_D": 2.44, "symmetry_number": 1}, "Si(CH3)3(OSiH2OSiH2OH)": {"spin": "singlet", "reacting_bonds": ["Si–O 1.66 Å, order 1.02", "H–O 0.96 Å, order 0.93"], "charges_e": ["Si +0.45"], "dipole_D": 2.82, "symmetry_number": 1}, "HN(CH3)2": {"spin": "singlet", "reacting_bonds": ["H–N 1.01 Å, order 0.98"], "dipole_D": 1.07, "symmetry_number": 1}}, "reaction_enthalpy_at_298_K_kJ_mol": {"ωB97M-V": -71.6, "PW6B95-D3(BJ)": -76.9, "PBE0-D3(BJ)": -71.1, "r²SCAN-D4": -74.1, "CCSD(T)": -70.2, "range": "6.7 kJ/mol, 9% of their mean size", "signs": "agree"}, "of_which_zero_point_kJ_mol": 4.5, "reaction_entropy_at_298_K_J_mol_K": -17.7, "ωB97M-V_reaction_free_energy_at_1_bar_kJ_mol": {"100 °C": -64.8, "200 °C": -62.5, "300 °C": -60.1, "400 °C": -57.5}, "paths": [{"whole_spin": "singlet", "tries": 192, "path": "The lowest found, which DFT didn't confirm whole, so it has no rate. A lower one may exist.", "stages": [{"no_saddle_in_DFT": "The potential has one between the reactants' complex and the products' complex. DFT converged one from it, but its descents didn't reach those minima.", "electronic_energy_of_the_potentials_saddle_over_the_free_reactants_kJ_mol": {"ωB97M-V": 21.0, "PW6B95-D3(BJ)": 21.4, "PBE0-D3(BJ)": 16.1, "r²SCAN-D4": 9.1, "range": "12.3 kJ/mol, 73% of their mean size", "signs": "agree"}}], "lowest_complexes_found": [{"what": "the products' complex", "enthalpy_over_the_free_reactants_at_298_K_kJ_mol": {"ωB97M-V": -123.5, "PW6B95-D3(BJ)": -128.0, "PBE0-D3(BJ)": -126.8, "r²SCAN-D4": -129.7, "range": "6.2 kJ/mol, 5% of their mean size", "signs": "agree"}, "entropy_at_298_K_J_mol_K": -190.8, "parting": ["Si–N 4.04 Å, order 0.00", "H–O 3.10 Å, order 0.00", "H–O 3.03 Å, order 0.00"], "forming": ["Si–O 1.67 Å, order 1.00", "H–N 1.02 Å, order 0.95", "H–O 1.00 Å, order 0.85"], "charge_on_the_first_reactants_atoms_e": 0.25}, {"what": "the reactants' complex", "enthalpy_over_the_free_reactants_at_298_K_kJ_mol": {"ωB97M-V": -48.4, "PW6B95-D3(BJ)": -45.7, "PBE0-D3(BJ)": -53.9, "r²SCAN-D4": -53.1, "range": "8.2 kJ/mol, 16% of their mean size", "signs": "agree"}, "entropy_at_298_K_J_mol_K": -195.5, "parting": ["Si–N 1.77 Å, order 0.91", "H–O 0.97 Å, order 0.91", "H–O 1.01 Å, order 0.83"], "forming": ["Si–O 4.75 Å, order 0.00", "H–N 1.71 Å, order 0.12", "H–O 2.08 Å, order 0.05"], "charge_on_the_first_reactants_atoms_e": 0.17}]}], "doubts": ["Only paths on which the neighbouring OH passes the proton on were sought here, and the direct one may be lower."], "run_times": ["search over shapes, conformers and spins, with the learned potential OrbMol-v2, 4 runs (10 to 23 atoms): 25 to 169 s each on 4 vCPUs (AMD EPYC, Intel Xeon).", "ωB97X-D3(BJ) relaxations and vibrations, and single points in four functionals, in PySCF, 2 runs (11 to 22 atoms): 267 to 660 s each on 8 vCPUs (AMD EPYC).", "ωB97X-D3(BJ) relaxations and vibrations, and single points in four functionals, in PySCF (23 atoms): 1,354 s on 16 vCPUs (AMD EPYC).", "ωB97X-D3(BJ) relaxations and vibrations, and single points in four functionals, in PySCF (10 atoms): 95 s on 4 vCPUs (AMD EPYC).", "search for a reaction's path, with the learned potential OrbMol-v2, 2 runs (33 atoms): 2,767 to 3,531 s each on 16 vCPUs (AMD EPYC).", "ωB97X-D3(BJ) saddle search and vibrations, and single points in four functionals, in PySCF (33 atoms): 13,967 s on 16 vCPUs (Intel Xeon).", "ωB97X-D3(BJ) relaxation of a complex, its vibrations, and single points in four functionals, in PySCF, 2 runs (33 atoms): 5,181 to 5,602 s each on 16 vCPUs (AMD EPYC).", "CCSD(T) in a triple-zeta basis, and MP2 in that and a quadruple-zeta one, in PySCF, 2 runs (22 to 23 atoms): 2,165 to 4,394 s each on 32 vCPUs (AMD EPYC).", "CCSD(T) in a triple-zeta basis, and MP2 in that and a quadruple-zeta one, in PySCF (11 atoms): 599 s on 8 vCPUs (AMD EPYC).", "CCSD(T) in a triple-zeta basis, and MP2 in that and a quadruple-zeta one, in PySCF (10 atoms): 91 s on 4 vCPUs (AMD EPYC)."]}